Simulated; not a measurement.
{"formula": "KTmSiS4", "space_group": "P2_1", "property": "effective masses", "method": {"name": "r²SCAN without spin–orbit coupling or phonons, as the bare bands' conductivity masses, averaged over each edge's carriers at 300 K", "program": "Our DFT code and BoltzTraP2 26.3.1", "known_error": "We have no test with 4f electrons in the core, and in our tests against HSE06 with spin–orbit coupling, r²SCAN's mean masses were 8% off for the electrons of 12 semiconductors and 13% off for the holes of nine, which were mostly too light."}, "notes": ["A carrier's mass is the harmonic mean over directions.", "The distance to the next band is the least at one k-point, among the states within 0.1 eV of the edge.", "Real 4f levels, which are left out, can lie within the gap, and then take the place of a band edge.", "Coordinates of k are in the reciprocal axes of the conventional cell.", "The remaining notes are on the crystal's structure and ground state.", "Tm is calculated as trivalent, with its 4f electrons held in the core, so their moment and levels are left out. Its PAW file is pslibrary's, regenerated with an added f projector that was set by agreement with VASP.", "Tm's empty 4f level may really lie below the conduction band, and narrow the gap.", "The gap in r²SCAN is usually too narrow, unless a real 4f level lies inside it."], "structure": {"cell": {"a": 6.337, "b": 6.58, "c": 8.572, "beta": 107.47}, "sites": [["K", "2a", 0.2336, 0, 0.4358], ["Tm", "2a", 0.2702, 0.0221, 0.9505], ["Si", "2a", 0.2776, 0.4836, 0.1724], ["S", "2a", 0.0738, 0.4258, 0.9311], ["S", "2a", 0.0786, 0.485, 0.3285], ["S", "2a", 0.4774, 0.7492, 0.1977], ["S", "2a", 0.4786, 0.7513, 0.782]], "relaxed_in": "r²SCAN", "starting_structure": "a guess, made by putting other elements into another crystal's structure, and relaxing or resizing it with learned potentials"}, "values": {"electron_mass_mₑ": 1.3, "electron_masses_by_direction_mₑ": {"along b": 0.84, "at 2° from a": 1.0, "at 2° from the normal to the ab plane": 9.1}, "electron_density_of_states_mass_mₑ": 2.3, "effective_density_of_conduction_states_at_300_K_per_cm3": 8.6e+19, "conduction_bottom_at": "near k = (0.45, 0, −0.15)", "distance_to_the_next_conduction_band_eV": 0.37, "hole_mass_mₑ": 2.1, "hole_masses_by_direction_mₑ": {"along b": 1.1, "at 10° from [10−1]": 2.5, "at 8° from [101]": 8.4}, "hole_density_of_states_mass_mₑ": 3.6, "effective_density_of_valence_states_at_300_K_per_cm3": 1.7e+20, "valence_top_at": "near k = (0.31, 0, −0.61)", "distance_to_the_next_valence_band_eV": 0.0}, "ground_state": {"method": "r²SCAN", "program": "our DFT code", "energy_above_hull_meV_per_atom": 0, "magnetic_order_without_4f_moments": "none"}, "run_times": {"this_property": ["Our DFT code, r²SCAN single point with band energies, 6 runs (14 atoms, 30 k-points): from 7 s (bands at 53 k-points) to 38 s (bands at 275 k-points) on 16 vCPUs, summing to 2.6 min.", "Our DFT code, r²SCAN single point with band energies (14 atoms, 30 k-points, bands at 2 k-points): 18 s on 4 vCPUs (Intel Xeon).", "BoltzTraP2, band interpolation and Boltzmann transport (14 atoms, 6 bands, 630 irreducible k-points): 19 s on 4 vCPUs (Intel Xeon).", "Together these used 44 vCPU-minutes."]}}